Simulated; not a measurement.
{"material": "Cmc2₁ Si₂N₂O(110) on P6₃/mmc CaIn₂P₂(0001)", "family": "junctions of semiconductors and insulators", "design": {"substrate": "CaIn2P2", "film": "Si2N2O", "fit": 1}, "method": "One abrupt interface between two stoichiometric slabs in vacuum, at 0 K, with the film strained to the substrate. Indices are on the axes of each space group's standard setting. Each crystal was relaxed beforehand in r²SCAN+rVV10 in VASP. The learned potential PET-MAD ranked its faces and endings, and with D3 chose the arrangement, and but for magnetic metals and some other magnets set the film's thinning and inner displacements and each slab's far face, which DFT holds as they are. r²SCAN+rVV10 in our DFT code (PAW, 480 eV, dipole correction) relaxed up to 6 Å on each side of the interface, and the same atoms of each slab alone, for up to three pairs of endings. The values are those of the pair with the highest work of separation less the cost of its two cuts, which is the potential's less what the bare slabs gain in DFT. Band edges are those of the unstrained bulk crystals in HSE06, plus any spin–orbit shift from r²SCAN in VASP, lined up by the atoms' potentials in each slab's middle, and followed to the interface along any field there.", "check_against_measurements": {"summary": "The valence offsets were compared with published measurements on 103 pairs, whatever face was measured, and the conduction offsets on 40, many of them derived from measured gaps. They were 0.91 and 0.93 eV off (root mean square). Half of the valence offsets were within 0.38 eV, but 19 missed by over 1 eV, and the worst by 3.9 eV. Sorted afterwards, those with a face that is said to be made neutral by a partly filled plane, or with a warning of a field, did no better than predicting no change, and those with a gap of over 6 eV were about 1.2 eV off. The work and the dipole are unchecked. About a fifth of the library was added after this comparison: most of its magnets, ordered alloys and semimetals, every crystal of over 24 atoms, and those with Pr, Nd or a noble gas.", "properties": {"valence offset": {"bar": "missed, with a mean error in a change of 0.92 eV, against a bar of 0.35 and 1.76 for predicting no change", "least_change_taken_as_resolved": "0.95 eV"}, "conduction offset": {"bar": "missed, with a mean error in a change of 0.70 eV, against a bar of 0.35 and 1.42 for predicting no change", "least_change_taken_as_resolved": "0.95 eV"}}}, "warnings": ["Nothing tests how far the two crystals would react in time, or whether this interface could be grown. Other faces, endings or oxygen contents can give very different values."], "caution": "Some of these results are doubtful; see the notes after them.", "substrate": {"formula": "CaIn2P2", "space_group": "P6_3/mmc", "lattice_lengths_A": [4.036, 4.036, 17.422], "face": "(0001)", "cells_in_the_ending": 1, "outer_planes_before_relaxing": "In, P at 1.2 Å, Ca at 3.0 Å", "on_the_relaxed_bare_face": "each element's outermost atom lies at a depth of 0.0 Å for In, 1.6 Å for P and 3.5 Å for Ca", "hse06_gap_eV": 1.14, "r2scan_rvv10_gap_without_spin_orbit_coupling_eV": 0.86, "spin_orbit_coupling_included": true, "bare_ionisation_energy_eV": 4.46, "bare_electron_affinity_eV": 3.32}, "film": {"formula": "Si2N2O", "space_group": "Cmc2_1", "lattice_lengths_A": [8.874, 5.489, 4.849], "face": "(110)", "cells_in_the_ending": 1, "outer_planes_before_relaxing": "SiN, O at 0.6 Å, N at 1.2 Å, Si₂ at 1.6 Å", "on_the_relaxed_bare_face": "each element's outermost atom lies at a depth of 0.0 Å for N, 0.4 Å for Si and 0.5 Å for O", "note": "The lattice lengths are the unstrained crystal's, and the bare levels the strained film's.", "hse06_gap_eV": 6.65, "r2scan_rvv10_gap_without_spin_orbit_coupling_eV": 5.54, "spin_orbit_coupling_included": false, "bare_ionisation_energy_eV": 7.83, "bare_electron_affinity_eV": 1.18}, "fit": "4 cells of Si₂N₂O(110) on 7 of CaIn₂P₂(0001), with [1-14] along [5-4-10], in 98.7 Å² and 265 atoms; the film is strained by +2.3% and −4.7% in the plane and −0.1% along its normal", "values": {"valence_offset_eV": -2.21, "conduction_offset_eV": 3.3, "work_of_separation_J_per_m2": 1.58, "shortest_distance_across_A": 2.11, "interface_dipole_eV": 1.16, "alignment": "straddling (type I), with the lower conduction edge in CaIn₂P₂ and the higher valence edge in CaIn₂P₂"}, "standard_errors": {}, "definitions": {"valence_offset_eV": "The film's valence edge less the substrate's.", "conduction_offset_eV": "The film's conduction edge less the substrate's.", "work_of_separation_J_per_m2": "The energy to part the interface into two relaxed slabs, with the film still strained.", "shortest_distance_across_A": "The shortest distance between an atom of the substrate and one of the film.", "interface_dipole_eV": "How far joining raises the film's levels against the substrate's, from where a common vacuum level puts them."}, "search": ["the learned potential PET-MAD, with D3's dispersion, relaxed 32 placings, and has a work of separation of 1.51 J/m² for this one", "CaIn₂P₂ ends, before relaxing and in one cell of its face, in In, P at 1.2 Å, Ca at 3.0 Å", "Si₂N₂O ends, before relaxing and in one cell of its face, in SiN, O at 0.6 Å, N at 1.2 Å, Si₂ at 1.6 Å"], "other_endings": [], "bonding": "shortest distance across 2.11 Å (N–In, the film's atom first); contacts within 1.17 times their covalent radii and 0.7 Å of both atoms' shortest: N–In 4.1 per nm² at 2.11–2.28 Å, Si–P 1.0 per nm² at 2.37 Å, Si–In 3.0 per nm² at 2.47–2.55 Å", "structure": {"cell_A": [[-2.018, 10.485, 0.0], [-8.071, -6.99, 0.0], [0.0, 0.0, 56.0]], "symbols": "In P Ca P In In P Ca P In In P Ca P In In P Ca P In In P Ca P In In P Ca P In In P Ca P In In P Ca P In In P Ca P In In P Ca P In In P Ca P In In P Ca P In In P Ca P In In P Ca P In In P Ca P In In P Ca P In In P Ca P In In P Ca P In In P Ca P In In P Ca P In In P Ca P In N Si O N Si Si N O Si N N Si O N Si Si N O Si N N Si O N Si Si N O Si N N Si O N Si Si N O Si N N Si O N Si Si N O Si N N Si O N Si Si N O Si N N Si O N Si Si N O Si N N Si O N Si Si N O Si N N Si O N Si Si N O Si N N Si O N Si Si N O Si N N Si O N Si Si N O Si N N Si O N Si Si N O Si N N Si O N Si Si N O Si N N Si O N Si Si N O Si N N Si O N Si Si N O Si N N Si O N Si Si N O Si N", "substrate_atoms": 105, "positions_from_the_learned_potential_A": [[-4.04, -2.33, 6.69], [-6.05, -1.16, 7.94], [-6.05, -3.49, 9.67], [-4.04, -2.33, 11.49], [-6.05, -1.16, 12.67], [-6.05, -1.16, 15.45], [-4.04, -2.33, 16.62], [-6.05, -3.49, 18.41], [-6.05, -1.16, 20.2], [-4.04, -2.33, 21.38], [-4.04, -2.33, 24.16], [-6.05, -1.16, 25.33], [-6.13, -3.44, 27.18], [-4.07, -2.33, 29.0], [-6.11, -1.16, 30.31], [-6.05, 1.16, 6.69], [-8.07, 2.33, 7.94], [-8.07, 0.0, 9.67], [-6.05, 1.16, 11.49], [-8.07, 2.33, 12.67], [-8.07, 2.33, 15.45], [-6.05, 1.16, 16.62], [-8.07, 0.0, 18.41], [-8.07, 2.33, 20.2], [-6.05, 1.16, 21.38], [-6.05, 1.16, 24.16], [-8.07, 2.33, 25.33], [-8.02, -0.05, 27.08], [-6.03, 1.2, 28.61], [-8.0, 2.22, 30.1], [-2.02, 1.16, 6.69], [-4.03, 2.33, 7.94], [-4.03, 0.0, 9.67], [-2.02, 1.16, 11.49], [-4.04, 2.33, 12.67], [-4.04, 2.33, 15.45], [-2.02, 1.16, 16.62], [-4.04, 0.0, 18.41], [-4.04, 2.33, 20.2], [-2.02, 1.16, 21.38], [-2.02, 1.16, 24.16], [-4.04, 2.33, 25.33], [-4.02, 0.0, 27.1], [-2.02, 1.11, 29.02], [-4.17, 2.05, 30.07], [-4.04, 4.66, 6.69], [-6.05, 5.83, 7.94], [-6.05, 3.5, 9.67], [-4.04, 4.66, 11.49], [-6.05, 5.82, 12.67], [-6.05, 5.82, 15.45], [-4.04, 4.66, 16.62], [-6.05, 3.49, 18.41], [-6.05, 5.82, 20.2], [-4.04, 4.66, 21.38], [-4.04, 4.66, 24.16], [-6.05, 5.82, 25.33], [-6.09, 3.48, 27.06], [-4.16, 4.6, 29.8], [-6.42, 5.87, 30.06], [-8.07, 4.66, 6.69], [-8.07, -4.66, 7.94], [-8.07, -6.99, 9.67], [-8.07, 4.66, 11.49], [-8.07, -4.66, 12.67], [-8.07, -4.66, 15.45], [-8.07, 4.66, 16.62], [0.0, 0.0, 18.41], [-8.07, -4.66, 20.2], [-8.07, 4.66, 21.38], [-8.07, 4.66, 24.16], [-8.07, -4.66, 25.33], [-0.02, -0.01, 27.07], [-8.11, 4.57, 28.74], [-8.02, -5.25, 30.4], [-8.07, -2.33, 6.69], [-2.02, 5.83, 7.94], [-2.02, 3.5, 9.67], [-8.07, -2.33, 11.49], [-2.02, 5.82, 12.67], [-2.02, 5.82, 15.45], [-8.07, -2.33, 16.62], [-2.02, 3.49, 18.41], [-2.02, 5.82, 20.2], [-8.07, -2.33, 21.38], [-8.07, -2.33, 24.16], [-2.02, 5.82, 25.33], [-1.92, 3.49, 27.23], [-8.13, -2.25, 29.07], [-1.94, 6.04, 30.19], [-2.02, 8.15, 6.69], [-2.02, -1.16, 7.94], [-4.03, 6.99, 9.67], [-2.02, 8.15, 11.49], [-2.02, -1.16, 12.67], [-2.02, -1.16, 15.45], [-2.02, 8.15, 16.62], [-4.04, 6.99, 18.41], [-2.02, -1.16, 20.2], [-2.02, 8.15, 21.38], [-2.02, 8.15, 24.16], [-2.02, -1.16, 25.33], [-4.06, 7.03, 27.09], [-1.95, 8.1, 28.65], [-1.88, -1.38, 29.97], [-3.02, 3.86, 49.31], [-3.14, 2.32, 48.88], [-1.92, 1.28, 48.75], [-4.55, 1.9, 48.07], [-4.89, 0.25, 47.86], [-0.71, 1.28, 47.62], [-5.04, 4.53, 47.33], [-2.41, 4.0, 46.66], [-2.37, -0.6, 46.2], [-1.47, 0.84, 46.14], [-0.85, 3.07, 44.64], [-1.04, 1.39, 44.58], [-4.74, 2.37, 44.08], [-2.34, 1.14, 43.47], [-2.66, -0.5, 43.15], [-3.54, 2.26, 42.98], [-2.79, 3.74, 42.66], [-8.21, -3.78, 42.05], [-5.16, 0.37, 41.54], [-4.26, 1.8, 41.48], [-3.66, 4.04, 39.98], [-3.83, 2.36, 39.92], [-2.48, 1.59, 39.42], [-5.13, 2.1, 38.81], [-5.45, 0.47, 38.48], [-1.29, 1.48, 38.32], [-8.6, -4.03, 37.99], [-2.93, 4.18, 37.39], [-2.91, -0.4, 36.9], [-2.01, 1.03, 36.83], [-1.48, 3.28, 35.32], [-1.61, 1.6, 35.25], [-5.32, 2.57, 34.65], [-2.92, 1.34, 34.16], [-3.3, -0.29, 33.92], [-4.13, 2.42, 33.54], [-3.36, 3.91, 33.21], [-0.69, 3.45, 32.79], [-5.75, 0.49, 32.25], [-4.82, 1.9, 32.07], [-4.53, -0.51, 49.31], [-4.65, -2.05, 48.88], [-5.46, 7.4, 48.75], [-6.06, -2.47, 48.07], [-6.4, -4.12, 47.86], [-4.25, 7.39, 47.62], [-6.55, 0.16, 47.33], [-3.92, -0.37, 46.66], [-5.9, 5.52, 46.2], [-5.0, 6.96, 46.14], [-2.36, -1.3, 44.64], [-4.57, 7.51, 44.58], [-6.25, -2.0, 44.08], [-3.85, -3.23, 43.47], [-6.19, 5.62, 43.15], [-5.06, -2.11, 42.98], [-4.3, -0.63, 42.66], [-1.65, -1.15, 42.05], [-6.67, -4.0, 41.54], [-5.77, -2.56, 41.48], [-5.18, -0.33, 39.98], [-5.35, -2.01, 39.92], [-4.0, -2.78, 39.42], [-6.64, -2.26, 38.81], [-6.96, -3.9, 38.48], [-4.82, 7.59, 38.32], [-2.05, -1.41, 37.99], [-4.44, -0.19, 37.39], [-6.44, 5.7, 36.86], [-5.51, 7.12, 36.81], [-2.94, -1.11, 35.38], [-5.12, 7.7, 35.24], [-6.85, -1.86, 34.76], [-4.42, -3.04, 34.17], [-6.73, 5.82, 33.8], [-5.65, -1.96, 33.64], [-4.93, -0.43, 33.46], [-2.3, -1.02, 32.89], [-7.22, -3.78, 32.24], [-6.26, -2.43, 32.13], [-9.58, 1.23, 49.31], [-1.62, 6.69, 48.88], [-8.48, -1.34, 48.75], [-3.03, 6.27, 48.07], [-3.38, 4.62, 47.86], [-7.27, -1.34, 47.62], [-3.52, 8.9, 47.33], [-8.97, 1.38, 46.66], [-0.86, 3.77, 46.2], [-8.03, -1.78, 46.14], [-7.41, 0.45, 44.64], [-7.6, -1.23, 44.58], [-3.22, 6.74, 44.08], [-8.89, -1.48, 43.47], [-1.14, 3.87, 43.15], [-2.03, 6.63, 42.98], [-9.34, 1.12, 42.66], [-6.69, 0.59, 42.05], [-3.65, 4.74, 41.54], [-2.74, 6.17, 41.48], [-2.15, 8.41, 39.98], [-2.32, 6.73, 39.92], [-9.04, -1.03, 39.42], [-3.61, 6.47, 38.81], [-3.94, 4.84, 38.48], [-7.85, -1.14, 38.32], [-7.09, 0.34, 37.99], [-9.48, 1.56, 37.39], [-1.4, 3.97, 36.88], [-8.57, -1.59, 36.83], [-8.0, 0.65, 35.31], [-8.16, -1.04, 35.25], [-3.82, 6.93, 34.63], [-1.41, 5.72, 34.17], [-1.74, 4.09, 33.84], [-2.58, 6.83, 33.57], [-1.85, 8.33, 33.27], [-7.29, 0.76, 32.75], [-4.12, 4.99, 32.11], [-3.11, 6.33, 32.02], [-6.04, -4.88, 49.31], [-8.18, 4.06, 48.88], [-6.97, 3.03, 48.75], [-9.59, 3.65, 48.07], [-1.86, 8.98, 47.86], [-5.76, 3.03, 47.62], [-8.06, -4.21, 47.33], [-7.45, 5.75, 46.66], [-7.42, 1.15, 46.2], [-6.51, 2.59, 46.14], [-5.9, 4.82, 44.64], [-6.08, 3.14, 44.58], [-7.76, -6.37, 44.08], [-7.38, 2.88, 43.47], [-7.7, 1.25, 43.15], [-8.59, 4.01, 42.98], [-5.81, -4.99, 42.66], [-5.18, 4.96, 42.05], [-2.13, 9.11, 41.54], [-9.3, 3.55, 41.48], [-6.69, -4.7, 39.98], [-8.88, 4.1, 39.92], [-7.53, 3.34, 39.42], [-0.08, 0.36, 38.81], [-2.42, 9.21, 38.48], [-6.33, 3.23, 38.32], [-5.58, 4.71, 37.99], [-5.95, -4.56, 37.39], [-7.95, 1.34, 36.87], [-7.04, 2.77, 36.8], [-6.42, 5.0, 35.28], [-6.64, 3.32, 35.22], [-0.24, 0.86, 34.78], [-7.96, 3.09, 34.13], [-8.3, 1.46, 33.82], [-9.19, 4.2, 33.6], [-6.34, -4.83, 33.32], [-5.7, 5.26, 32.59], [-2.81, 9.39, 32.26], [-7.94, -6.71, 32.14]], "relaxed_positions_A": [[-4.04, -2.33, 6.69], [-6.05, -1.16, 7.94], [-6.05, -3.49, 9.67], [-4.04, -2.33, 11.49], [-6.05, -1.16, 12.67], [-6.05, -1.16, 15.45], [-4.04, -2.33, 16.62], [-6.05, -3.49, 18.41], [-6.05, -1.16, 20.2], [-4.04, -2.33, 21.38], [-4.04, -2.33, 24.16], [-6.05, -1.16, 25.33], [-6.13, -3.43, 27.2], [-4.06, -2.36, 29.03], [-6.11, -1.19, 30.31], [-6.05, 1.16, 6.69], [-8.07, 2.33, 7.94], [-8.07, 0.0, 9.67], [-6.05, 1.16, 11.49], [-8.07, 2.33, 12.67], [-8.07, 2.33, 15.45], [-6.05, 1.16, 16.62], [-8.07, 0.0, 18.41], [-8.07, 2.33, 20.2], [-6.05, 1.16, 21.38], [-6.05, 1.16, 24.16], [-8.07, 2.33, 25.33], [-8.02, -0.04, 27.06], [-6.04, 1.22, 28.6], [-8.01, 2.22, 30.03], [-2.02, 1.16, 6.69], [-4.03, 2.33, 7.94], [-4.03, 0.0, 9.67], [-2.02, 1.16, 11.49], [-4.04, 2.33, 12.67], [-4.04, 2.33, 15.45], [-2.02, 1.16, 16.62], [-4.04, 0.0, 18.41], [-4.04, 2.33, 20.2], [-2.02, 1.16, 21.38], [-2.02, 1.16, 24.16], [-4.04, 2.33, 25.33], [-4.02, -0.0, 27.12], [-2.01, 1.11, 28.99], [-4.15, 2.03, 30.06], [-4.04, 4.66, 6.69], [-6.05, 5.83, 7.94], [-6.05, 3.5, 9.67], [-4.04, 4.66, 11.49], [-6.05, 5.82, 12.67], [-6.05, 5.82, 15.45], [-4.04, 4.66, 16.62], [-6.05, 3.49, 18.41], [-6.05, 5.82, 20.2], [-4.04, 4.66, 21.38], [-4.04, 4.66, 24.16], [-6.05, 5.82, 25.33], [-6.09, 3.49, 27.02], [-4.12, 4.58, 29.75], [-6.33, 5.86, 30.07], [-8.07, 4.66, 6.69], [-8.07, -4.66, 7.94], [-8.07, -6.99, 9.67], [-8.07, 4.66, 11.49], [-8.07, -4.66, 12.67], [-8.07, -4.66, 15.45], [-8.07, 4.66, 16.62], [0.0, 0.0, 18.41], [-8.07, -4.66, 20.2], [-8.07, 4.66, 21.38], [-8.07, 4.66, 24.16], [-8.07, -4.66, 25.33], [-0.02, -0.0, 27.09], [-8.07, 4.58, 28.82], [-8.03, -5.23, 30.39], [-8.07, -2.33, 6.69], [-2.02, 5.83, 7.94], [-2.02, 3.5, 9.67], [-8.07, -2.33, 11.49], [-2.02, 5.82, 12.67], [-2.02, 5.82, 15.45], [-8.07, -2.33, 16.62], [-2.02, 3.49, 18.41], [-2.02, 5.82, 20.2], [-8.07, -2.33, 21.38], [-8.07, -2.33, 24.16], [-2.02, 5.82, 25.33], [-1.91, 3.48, 27.23], [-8.12, -2.22, 29.01], [-1.93, 6.03, 30.18], [-2.02, 8.15, 6.69], [-2.02, -1.16, 7.94], [-4.03, 6.99, 9.67], [-2.02, 8.15, 11.49], [-2.02, -1.16, 12.67], [-2.02, -1.16, 15.45], [-2.02, 8.15, 16.62], [-4.04, 6.99, 18.41], [-2.02, -1.16, 20.2], [-2.02, 8.15, 21.38], [-2.02, 8.15, 24.16], [-2.02, -1.16, 25.33], [-4.06, 7.03, 27.08], [-1.95, 8.09, 28.64], [-1.89, -1.37, 29.96], [-3.03, 3.85, 49.29], [-3.15, 2.31, 48.86], [-1.94, 1.28, 48.73], [-4.56, 1.9, 48.05], [-4.9, 0.24, 47.84], [-0.73, 1.27, 47.6], [-5.05, 4.52, 47.31], [-2.42, 3.99, 46.64], [-2.38, -0.6, 46.18], [-1.48, 0.84, 46.12], [-0.86, 3.07, 44.62], [-1.05, 1.39, 44.56], [-4.75, 2.36, 44.06], [-2.35, 1.13, 43.45], [-2.67, -0.5, 43.13], [-3.55, 2.25, 42.96], [-2.8, 3.74, 42.64], [-8.22, -3.78, 42.03], [-5.17, 0.37, 41.52], [-4.27, 1.8, 41.46], [-3.68, 4.04, 39.96], [-3.84, 2.35, 39.9], [-2.5, 1.58, 39.4], [-5.14, 2.1, 38.79], [-5.46, 0.47, 38.46], [-1.3, 1.47, 38.3], [-8.62, -4.03, 37.97], [-2.94, 4.18, 37.37], [-2.92, -0.41, 36.88], [-2.02, 1.03, 36.8], [-1.49, 3.28, 35.3], [-1.62, 1.59, 35.23], [-5.34, 2.54, 34.64], [-2.93, 1.34, 34.13], [-3.31, -0.3, 33.89], [-4.15, 2.41, 33.53], [-3.39, 3.92, 33.21], [-0.74, 3.45, 32.75], [-5.76, 0.48, 32.21], [-4.83, 1.9, 32.05], [-4.54, -0.52, 49.29], [-4.66, -2.06, 48.86], [-5.47, 7.39, 48.73], [-6.07, -2.47, 48.05], [-6.42, -4.13, 47.84], [-4.26, 7.39, 47.6], [-6.56, 0.16, 47.31], [-3.93, -0.37, 46.64], [-5.92, 5.51, 46.18], [-5.01, 6.95, 46.12], [-2.38, -1.3, 44.62], [-4.58, 7.5, 44.56], [-6.26, -2.0, 44.06], [-3.86, -3.24, 43.45], [-6.2, 5.61, 43.13], [-5.07, -2.12, 42.96], [-4.31, -0.63, 42.64], [-1.66, -1.16, 42.03], [-6.69, -4.0, 41.52], [-5.78, -2.57, 41.46], [-5.19, -0.33, 39.96], [-5.36, -2.02, 39.9], [-4.01, -2.78, 39.4], [-6.65, -2.27, 38.79], [-6.97, -3.9, 38.46], [-4.83, 7.59, 38.3], [-2.06, -1.41, 37.97], [-4.45, -0.19, 37.37], [-6.45, 5.69, 36.84], [-5.52, 7.11, 36.79], [-2.95, -1.11, 35.34], [-5.13, 7.69, 35.22], [-6.86, -1.87, 34.75], [-4.42, -3.05, 34.13], [-6.76, 5.82, 33.77], [-5.67, -1.96, 33.63], [-4.95, -0.43, 33.44], [-2.32, -1.0, 32.83], [-7.26, -3.77, 32.22], [-6.29, -2.43, 32.13], [-9.59, 1.23, 49.29], [-1.64, 6.68, 48.86], [-8.49, -1.34, 48.73], [-3.04, 6.26, 48.05], [-3.39, 4.61, 47.84], [-7.28, -1.35, 47.6], [-3.53, 8.89, 47.31], [-8.98, 1.37, 46.64], [-0.87, 3.77, 46.18], [-8.04, -1.78, 46.12], [-7.42, 0.45, 44.62], [-7.61, -1.23, 44.56], [-3.24, 6.73, 44.06], [-8.9, -1.49, 43.45], [-1.16, 3.87, 43.13], [-2.04, 6.62, 42.96], [-9.36, 1.12, 42.64], [-6.7, 0.59, 42.03], [-3.66, 4.74, 41.52], [-2.76, 6.17, 41.46], [-2.16, 8.4, 39.96], [-2.33, 6.72, 39.9], [-9.05, -1.04, 39.4], [-3.63, 6.47, 38.79], [-3.95, 4.83, 38.46], [-7.86, -1.15, 38.3], [-7.1, 0.34, 37.97], [-9.5, 1.56, 37.37], [-1.41, 3.96, 36.87], [-8.59, -1.59, 36.81], [-8.0, 0.64, 35.28], [-8.17, -1.05, 35.24], [-3.84, 6.91, 34.61], [-1.42, 5.71, 34.15], [-1.76, 4.09, 33.82], [-2.59, 6.82, 33.56], [-1.87, 8.33, 33.27], [-7.33, 0.77, 32.67], [-4.12, 4.99, 32.08], [-3.11, 6.33, 32.0], [-6.06, -4.89, 49.29], [-8.19, 4.06, 48.86], [-6.98, 3.02, 48.73], [-9.6, 3.64, 48.05], [-1.88, 8.98, 47.84], [-5.77, 3.02, 47.6], [-8.07, -4.21, 47.31], [-7.46, 5.74, 46.64], [-7.43, 1.15, 46.18], [-6.52, 2.58, 46.12], [-5.91, 4.82, 44.62], [-6.09, 3.13, 44.56], [-7.78, -6.37, 44.06], [-7.39, 2.88, 43.45], [-7.71, 1.25, 43.13], [-8.6, 4.0, 42.96], [-5.82, -5.0, 42.64], [-5.19, 4.96, 42.03], [-2.15, 9.1, 41.52], [-9.31, 3.55, 41.46], [-6.7, -4.7, 39.96], [-8.89, 4.1, 39.9], [-7.54, 3.33, 39.4], [-0.09, 0.35, 38.79], [-2.43, 9.2, 38.46], [-6.35, 3.22, 38.3], [-5.59, 4.7, 37.97], [-5.96, -4.56, 37.37], [-7.96, 1.34, 36.85], [-7.05, 2.77, 36.78], [-6.42, 5.0, 35.25], [-6.65, 3.31, 35.2], [-0.26, 0.84, 34.73], [-7.96, 3.08, 34.1], [-8.31, 1.45, 33.79], [-9.19, 4.18, 33.58], [-6.37, -4.83, 33.3], [-5.74, 5.28, 32.48], [-2.81, 9.37, 32.22], [-7.91, -6.74, 32.1]], "largest_force_eV_per_A": 0.06}, "notes_on_the_results": {"warnings": ["The slab of CaIn₂P₂ carries a field, by which its levels are put 0.32 eV lower at the interface than in its middle. The values are less sure for that.", "Alone, the slab of CaIn₂P₂ has states deep in its gap, as a face that isn't fully reconstructed does. Its bare levels, the dipole and the work may therefore be far from a real surface's, and so may the line-up where the crystals hardly bond.", "The joined cell has next to no gap in r²SCAN, so the offsets depend on how the states there are filled.", "The crystals have begun to react or mix, and the values include that. These atoms have lost at least half of their shortest bonds to their own crystal, and are bonded to the other: 1 P of CaIn₂P₂ (from Ca to Si)."]}, "run_times": ["structure search with the learned potential PET-MAD and D3 (265 atoms): 1,133 s on 16 vCPUs (AMD EPYC).", "r²SCAN+rVV10 potentials and edges of a bulk crystal in our DFT code, 2 runs (10 atoms): 12 to 14 s each on 16 vCPUs (AMD EPYC, Intel Xeon).", "HSE06 band edges of a bulk crystal in our DFT code, 2 runs (10 atoms): 7 to 13 s each on 16 vCPUs (AMD EPYC, Intel Xeon).", "r²SCAN+rVV10 relaxation of a slab in our DFT code, 3 runs (105 to 265 atoms): 97 to 1,124 s each on 16 vCPUs (Intel Xeon).", "r²SCAN+rVV10 single point of a slab in our DFT code, 3 runs (105 to 265 atoms): 35 to 225 s each on 16 vCPUs (AMD EPYC, Intel Xeon)."]}